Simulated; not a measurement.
{"material": "I4₁md NbP(001) on F-43m AlSb(110)", "family": "metals on semiconductors and insulators", "design": {"substrate": "AlSb", "film": "NbP", "fit": 1}, "method": "One abrupt interface between two stoichiometric slabs in vacuum, at 0 K, with the film strained to the substrate. The bulk runs that line the slabs up are on that build too, but HSE06's edges are from an earlier one, and keep the places that they have there against the middle of r²SCAN+rVV10's gap. Indices are on the axes of each space group's standard setting. Each crystal was relaxed beforehand in r²SCAN+rVV10 in VASP. The learned potential PET-MAD ranked its faces and endings, and with D3 chose the arrangement, and but for magnetic metals and some other magnets set the film's thinning and inner displacements and each slab's far face, which DFT holds as they are. On earlier builds of our DFT code (PAW, 480 eV, dipole correction), r²SCAN+rVV10 first relaxed up to 6 Å on each side of the interface, and the same atoms of each slab alone, for up to three pairs of endings. The reported pair is the one that then had the highest work of separation less the cost of its two cuts, which is the potential's less what the bare slabs gain in DFT. The (001) of NbP is cut with its metal outermost. Wherever its bare slab's outer plane isn't yet wholly of P, the method starts that slab again with its outer bilayer slid and turned over, so that each Nb lies over an atom of P in the next bilayer, and each P over one of Nb. The film is then joined to the substrate again. PET-MAD, with D3, tries 48 placings of the two relaxed slabs as rigid bodies, and r²SCAN+rVV10 relaxes the best. That cell ends 0.33 J/m² above the first, so the first is reported. In the reported joined cell, NbP's outer plane is still wholly of Nb. The other bare slab is the search's own, and may not be its lowest. Band edges are those of the unstrained bulk crystals in HSE06, plus any spin–orbit shift, lined up by the atoms' potentials in each slab's middle, and followed to the interface along any field there. The spin–orbit shifts of AlSb are from r²SCAN in VASP.", "check_against_measurements": {"summary": "The barriers were compared with published measurements on 249 pairs, whatever face was measured and with a pair's two barriers related by its measured gap, and were 0.45 eV off for electrons and 0.53 for holes (root mean square), with the largest misses on wide gaps. Their differences between two substrates under one metal beat predicting none, though for electrons only narrowly without the gaps of over 5 eV, but those between two metals on one substrate didn't: they were 0.44 eV off against 0.38, though 70% of those measured at 0.2 eV or more had the right sign. The works were compared with those of 62 pairs, mostly from liquid drops on ceramics or glass and then raised by 28% (the median by which the solid metals' calculated surface energies exceed their liquids' measured surface tensions), and were 0.76 J/m² too high on average, most of all on nitrides, SiC and diamond, and their differences were worse than predicting none (1.04 against 0.54 J/m²). The dipole is unchecked. Where two metals' barriers were calculated to differ by 0.65 eV or more, the measured difference was typically a third of that, so a ranking of metals is the calculation's, and may not hold in real contacts. The 25 electron barriers that were calculated at 0.6 eV or less, with 1.5 eV or more for holes, were 0.5 eV too low on average. About a fifth of the library was added after this comparison: most of its magnets, ordered alloys and semimetals, every crystal of over 24 atoms, and those with Pr, Nd or a noble gas. Eleven electron barriers with those metals, seven of them Cr's, were then 0.77 eV off, or 0.43 without Cr on BN, which was 2.2 eV too low. Three more were stopped unfinished.", "properties": {"electron barrier": {"bar": "missed, with an error in a change of substrate of 0.63 eV, against a bar of 0.40 and 1.31 for predicting no change", "least_change_taken_as_resolved": "0.65 eV"}, "hole barrier": {"bar": "missed, with an error in a change of substrate of 0.80 eV, against a bar of 0.40 and 1.71 for predicting no change", "least_change_taken_as_resolved": "0.8 eV"}}, "failed": {"a barrier's change between two metals on one substrate": "an error of 0.44 eV, against a bar of 0.40 and 0.38 for predicting no change", "work of separation": "an error in a change of 1.04 J/m², against a bar of 0.45 and 0.54 for predicting no change"}}, "known_limit": "Against measurements of liquid metals on crystals with a gap, this method's works of separation did worse than predicting no change. They are those of ideal, clean faces, and can be many times the measured ones, above all on diamond, SiC and nitrides. Our DFT code often warns that a k-mesh, which is shifted off Γ, lacks the crystal's symmetry. For 107 bulk crystals with that warning, the HSE06 gaps were within 0.1 eV of VASP's. Its effect on the slabs is untested.", "warnings": ["Nothing tests how far the two crystals would react in time, or whether this interface could be grown. Other faces, endings or oxygen contents can give very different values."], "caution": "Some of these results are doubtful; see the notes after them.", "substrate": {"formula": "AlSb", "space_group": "F-43m", "lattice_lengths_A": [6.165, 6.165, 6.165], "face": "(110)", "cells_in_the_ending": 1, "outer_planes_before_relaxing": "AlSb, AlSb at 2.2 Å", "on_the_relaxed_bare_face": "each element's outermost atom lies at a depth of 0.0 Å for Sb and 0.8 Å for Al", "hse06_gap_eV": 1.55, "r2scan_rvv10_gap_without_spin_orbit_coupling_eV": 1.45, "spin_orbit_coupling_included": true, "bare_ionisation_energy_eV": 5.06, "bare_electron_affinity_eV": 3.51}, "film": {"formula": "NbP", "space_group": "I4_1md", "lattice_lengths_A": [3.334, 3.334, 11.399], "face": "(001)", "cells_in_the_ending": 1, "outer_planes_before_relaxing": "Nb, P at 0.9 Å, Nb at 2.8 Å", "on_the_relaxed_bare_face": "each element's outermost atom lies at a depth of 0.0 Å for P and 0.9 Å for Nb", "note": "The lattice lengths are the unstrained crystal's, and the bare levels the strained film's.", "bare_work_function_eV": 4.61}, "fit": "12 cells of NbP(001) on 5 of AlSb(110), with [310] along [1-11], in 134.4 Å² and 230 atoms; the film is strained by +3.4% and −2.5% in the plane and −0.2% along its normal", "values": {"electron_barrier_eV": 1.1, "hole_barrier_eV": 0.46, "work_of_separation_J_per_m2": 1.0, "shortest_distance_across_A": 2.61, "interface_dipole_eV": 0.0}, "standard_errors": {}, "definitions": {"electron_barrier_eV": "The substrate's conduction edge less the Fermi level.", "hole_barrier_eV": "The Fermi level less the substrate's valence edge.", "work_of_separation_J_per_m2": "The energy to part the interface into two relaxed slabs, with the film still strained.", "shortest_distance_across_A": "The shortest distance between an atom of the substrate and one of the film.", "interface_dipole_eV": "How far joining raises the film's levels against the substrate's, from where a common vacuum level puts them."}, "search": ["the learned potential PET-MAD, with D3's dispersion, relaxed 32 placings, and has a work of separation of 2.40 J/m² for this one, against its own bare slabs", "AlSb ends, before relaxing and in one cell of its face, in AlSb, AlSb at 2.2 Å", "NbP ends, before relaxing and in one cell of its face, in Nb, P at 0.9 Å, Nb at 2.8 Å"], "other_endings": [], "bonding": "shortest distance across 2.61 Å (P–Al, the film's atom first); contacts within 1.17 times their covalent radii and 0.7 Å of both atoms' shortest: P–Al 2.2 per nm² at 2.61–2.66 Å, Nb–Al 13.4 per nm² at 2.74–3.10 Å, Nb–Sb 11.9 per nm² at 2.77–3.38 Å", "structure": {"cell_A": [[-8.719, 6.165, 0.0], [-4.359, -12.33, 0.0], [0.0, 0.0, 50.4]], "symbols": "Al Sb Al Sb Al Sb Al Sb Al Sb Al Sb Al Sb Al Sb Al Sb Al Sb Al Sb Al Sb Al Sb Al Sb Al Sb Al Sb Al Sb Al Sb Al Sb Al Sb Al Sb Al Sb Al Sb Al Sb Al Sb Al Sb Al Sb Al Sb Al Sb Al Sb Al Sb Al Sb Al Sb Al Sb Al Sb Al Sb Al Sb Al Sb Al Sb Al Sb Al Sb Al Sb Al Sb Al Sb Al Sb Al Sb Al Sb Al Sb Al Sb Al Sb Al Sb Al Sb Al Sb Al Sb Al Sb P Nb P Nb P Nb P Nb P Nb P Nb P Nb P Nb P Nb P Nb P Nb P Nb P Nb P Nb P Nb P Nb P Nb P Nb P Nb P Nb P Nb P Nb P Nb P Nb P Nb P Nb P Nb P Nb P Nb P Nb P Nb P Nb P Nb P Nb P Nb P Nb P Nb P Nb P Nb P Nb P Nb P Nb P Nb P Nb P Nb P Nb P Nb P Nb P Nb P Nb P Nb P Nb P Nb P Nb P Nb P Nb P Nb P Nb P Nb P Nb", "substrate_atoms": 110, "positions_from_the_learned_potential_A": [[-8.73, -5.68, 7.87], [-6.54, -4.43, 7.06], [-6.54, -3.11, 9.39], [-8.72, -1.56, 9.53], [-8.72, -6.14, 11.69], [-6.54, -4.59, 11.64], [-6.54, -3.08, 13.84], [-8.72, -1.54, 13.84], [-8.72, -6.17, 16.02], [-6.54, -4.62, 16.02], [-6.54, -3.08, 18.2], [-8.72, -1.54, 18.2], [-8.72, -6.17, 20.38], [-6.54, -4.62, 20.38], [-6.54, -3.08, 22.56], [-8.72, -1.54, 22.56], [-8.75, -6.26, 24.79], [-6.54, -4.81, 24.63], [-6.48, -3.34, 26.79], [-8.5, -1.55, 26.79], [-10.32, -7.05, 29.48], [-6.03, -4.85, 29.11], [-8.73, 0.49, 7.87], [-6.54, 1.73, 7.06], [-6.54, 3.06, 9.39], [-8.72, 4.61, 9.53], [-8.72, 0.02, 11.69], [-6.54, 1.57, 11.64], [-6.54, 3.08, 13.84], [-8.72, 4.62, 13.84], [-8.72, 0.0, 16.02], [-6.54, 1.54, 16.02], [-6.54, 3.08, 18.2], [-8.72, 4.62, 18.2], [-8.72, -0.0, 20.38], [-6.54, 1.54, 20.38], [-6.54, 3.08, 22.56], [-8.72, 4.62, 22.56], [-8.68, 0.03, 24.69], [-6.56, 1.59, 24.73], [-6.69, 3.27, 26.78], [-8.79, 4.95, 26.93], [-8.26, -0.96, 29.41], [-7.05, 2.14, 29.19], [-4.37, -5.68, 7.87], [-2.18, -4.43, 7.06], [-2.18, -3.11, 9.39], [-4.36, -1.56, 9.53], [-4.36, -6.14, 11.69], [-2.18, -4.59, 11.64], [-2.18, -3.08, 13.84], [-4.36, -1.54, 13.84], [-4.36, -6.17, 16.02], [-2.18, -4.62, 16.02], [-2.18, -3.08, 18.2], [-4.36, -1.54, 18.2], [-4.36, -6.17, 20.38], [-2.18, -4.62, 20.38], [-2.18, -3.08, 22.56], [-4.36, -1.54, 22.56], [-4.33, -6.29, 24.84], [-2.17, -4.67, 24.7], [-2.12, -2.87, 26.65], [-4.45, -1.66, 26.77], [-2.76, -6.81, 29.14], [-2.11, -4.33, 28.8], [-4.37, 0.49, 7.87], [-6.54, -10.6, 7.06], [-6.54, -9.27, 9.39], [-8.72, -7.72, 9.53], [-4.36, 0.02, 11.69], [-6.54, -10.76, 11.64], [-6.54, -9.25, 13.84], [-8.72, -7.71, 13.84], [-4.36, 0.0, 16.02], [-6.54, -10.79, 16.02], [-6.54, -9.25, 18.2], [-8.72, -7.71, 18.2], [-4.36, -0.0, 20.38], [-6.54, -10.79, 20.38], [-6.54, -9.25, 22.56], [-8.72, -7.71, 22.56], [-4.39, 0.05, 24.74], [-6.59, -10.69, 24.79], [-6.64, -9.3, 27.11], [-8.82, -7.62, 27.11], [-4.97, -1.8, 29.43], [-3.17, 1.29, 28.99], [-4.37, -11.84, 7.87], [-10.9, -4.43, 7.06], [-10.9, -3.11, 9.39], [-4.36, -7.72, 9.53], [-4.36, -12.31, 11.69], [-10.9, -4.59, 11.64], [-10.9, -3.08, 13.84], [-4.36, -7.71, 13.84], [-4.36, -12.33, 16.02], [-10.9, -4.62, 16.02], [-10.9, -3.08, 18.2], [-4.36, -7.71, 18.2], [-8.72, 6.17, 20.38], [-10.9, -4.62, 20.38], [-10.9, -3.08, 22.56], [-4.36, -7.71, 22.56], [-4.41, -12.21, 24.66], [-10.87, -4.65, 24.7], [-10.72, -3.04, 26.78], [-4.3, -7.83, 27.11], [-0.31, 0.09, 29.42], [-9.76, -4.01, 29.14], [-7.06, -8.1, 43.34], [-4.88, 3.21, 42.45], [-6.52, -6.55, 40.53], [-8.7, -7.58, 39.57], [-4.89, -7.06, 37.67], [-7.07, -8.09, 36.73], [-5.43, -8.6, 34.84], [-7.6, -9.62, 33.88], [-7.11, -8.06, 31.87], [-4.92, 3.15, 31.08], [-10.33, -7.07, 43.34], [-8.15, 4.23, 42.45], [-9.79, -5.52, 40.53], [-11.97, -6.55, 39.57], [-8.16, -6.04, 37.67], [-10.34, -7.06, 36.73], [-8.69, -7.59, 34.86], [-6.51, 3.74, 33.95], [-10.29, -7.08, 32.04], [-8.08, 4.22, 31.14], [-0.52, 0.12, 43.34], [-2.7, -0.9, 42.45], [-4.34, -10.66, 40.53], [-2.16, 0.64, 39.57], [-11.43, -5.01, 37.67], [-0.53, 0.13, 36.73], [-11.99, -6.54, 34.85], [-1.09, -1.42, 33.9], [-0.57, 0.11, 32.0], [-2.77, -0.86, 31.05], [-3.79, 1.15, 43.34], [-5.97, 0.12, 42.45], [-7.61, -9.63, 40.53], [-5.43, 1.67, 39.57], [-5.98, -10.15, 37.67], [-3.8, 1.16, 36.73], [-2.16, 0.65, 34.84], [-4.35, -0.39, 33.92], [-3.82, 1.13, 32.03], [-6.04, 0.15, 31.13], [-7.06, 2.18, 43.34], [-9.24, 1.15, 42.45], [-6.52, 3.73, 40.53], [-8.7, 2.7, 39.57], [-4.89, 3.21, 37.67], [-7.07, 2.18, 36.73], [-5.42, 1.67, 34.86], [-7.61, 0.63, 33.96], [-7.06, 2.19, 32.12], [-9.18, 1.19, 31.05], [-1.61, -2.96, 43.34], [-3.79, -3.99, 42.45], [-1.07, -1.41, 40.53], [-3.25, -2.44, 39.57], [-8.16, 4.24, 37.67], [-1.62, -2.95, 36.73], [-8.72, 2.7, 34.85], [-2.16, -4.48, 33.87], [-1.62, -2.92, 31.91], [-3.85, -3.97, 31.01], [-4.88, -1.93, 43.34], [-7.06, -2.96, 42.45], [-4.34, -0.38, 40.53], [-6.52, -1.41, 39.57], [-2.71, -0.9, 37.67], [-4.89, -1.93, 36.73], [-3.25, -2.45, 34.84], [-5.44, -3.46, 33.94], [-4.92, -1.93, 32.01], [-7.1, -2.97, 31.11], [-8.15, -0.9, 43.34], [-10.33, -1.93, 42.45], [-7.61, 0.64, 40.53], [-9.79, -0.39, 39.57], [-5.98, 0.13, 37.67], [-8.16, -0.9, 36.73], [-6.52, -1.41, 34.87], [-8.69, -2.43, 33.96], [-8.17, -0.88, 32.04], [-10.29, -1.97, 31.16], [-2.7, -6.04, 43.34], [-4.88, -7.07, 42.45], [-2.16, -4.49, 40.53], [-4.34, -5.52, 39.57], [-9.25, 1.16, 37.67], [-2.71, -6.04, 36.73], [-9.81, -0.37, 34.84], [-3.26, -7.56, 33.87], [-2.71, -6.02, 31.92], [-4.93, -7.03, 31.07], [-5.97, -5.01, 43.34], [-8.15, -6.04, 42.45], [-5.43, -3.47, 40.53], [-7.61, -4.5, 39.57], [-3.8, -3.98, 37.67], [-5.98, -5.01, 36.73], [-4.34, -5.52, 34.84], [-6.53, -6.57, 33.89], [-5.97, -5.0, 32.06], [-8.14, -5.95, 31.04], [-9.24, -3.99, 43.34], [-11.42, -5.01, 42.45], [-8.7, -2.44, 40.53], [-10.88, -3.47, 39.57], [-7.07, -2.95, 37.67], [-9.25, -3.98, 36.73], [-7.61, -4.51, 34.86], [-9.79, -5.54, 33.94], [-9.22, -4.0, 32.11], [-11.44, -5.04, 31.18], [-3.79, -9.12, 43.34], [-5.97, -10.15, 42.45], [-3.25, -7.58, 40.53], [-5.43, -8.61, 39.57], [-10.34, -1.92, 37.67], [-3.8, -9.12, 36.73], [-10.89, -3.46, 34.84], [-4.35, -10.65, 33.9], [-3.79, -9.09, 31.93], [-5.97, -10.13, 31.15]], "relaxed_positions_A": [[-8.73, -5.68, 7.87], [-6.54, -4.43, 7.06], [-6.54, -3.11, 9.39], [-8.72, -1.56, 9.53], [-8.72, -6.14, 11.69], [-6.54, -4.59, 11.64], [-6.54, -3.08, 13.84], [-8.72, -1.54, 13.84], [-8.72, -6.17, 16.02], [-6.54, -4.62, 16.02], [-6.54, -3.08, 18.2], [-8.72, -1.54, 18.2], [-8.72, -6.17, 20.38], [-6.54, -4.62, 20.38], [-6.54, -3.08, 22.56], [-8.72, -1.54, 22.56], [-8.76, -6.25, 24.76], [-6.54, -4.81, 24.63], [-6.47, -3.38, 26.81], [-8.51, -1.57, 26.81], [-10.17, -7.05, 29.45], [-6.06, -4.87, 29.2], [-8.73, 0.49, 7.87], [-6.54, 1.73, 7.06], [-6.54, 3.06, 9.39], [-8.72, 4.61, 9.53], [-8.72, 0.02, 11.69], [-6.54, 1.57, 11.64], [-6.54, 3.08, 13.84], [-8.72, 4.62, 13.84], [-8.72, 0.0, 16.02], [-6.54, 1.54, 16.02], [-6.54, 3.08, 18.2], [-8.72, 4.62, 18.2], [-8.72, 0.0, 20.38], [-6.54, 1.54, 20.38], [-6.54, 3.08, 22.56], [-8.72, 4.62, 22.56], [-8.68, 0.02, 24.7], [-6.57, 1.58, 24.73], [-6.7, 3.23, 26.8], [-8.79, 4.94, 26.96], [-8.27, -0.95, 29.42], [-7.03, 2.14, 29.26], [-4.37, -5.68, 7.87], [-2.18, -4.43, 7.06], [-2.18, -3.11, 9.39], [-4.36, -1.56, 9.53], [-4.36, -6.14, 11.69], [-2.18, -4.59, 11.64], [-2.18, -3.08, 13.84], [-4.36, -1.54, 13.84], [-4.36, -6.17, 16.02], [-2.18, -4.62, 16.02], [-2.18, -3.08, 18.2], [-4.36, -1.54, 18.2], [-4.36, -6.17, 20.38], [-2.18, -4.62, 20.38], [-2.18, -3.08, 22.56], [-4.36, -1.54, 22.56], [-4.31, -6.26, 24.82], [-2.16, -4.65, 24.72], [-2.12, -2.89, 26.7], [-4.46, -1.66, 26.82], [-2.85, -6.81, 29.15], [-2.11, -4.36, 28.84], [-4.37, 0.49, 7.87], [-6.54, -10.6, 7.06], [-6.54, -9.27, 9.39], [-8.72, -7.72, 9.53], [-4.36, 0.02, 11.69], [-6.54, -10.76, 11.64], [-6.54, -9.25, 13.84], [-8.72, -7.71, 13.84], [-4.36, 0.0, 16.02], [-6.54, -10.79, 16.02], [-6.54, -9.25, 18.2], [-8.72, -7.71, 18.2], [-4.36, 0.0, 20.38], [-6.54, -10.79, 20.38], [-6.54, -9.25, 22.56], [-8.72, -7.71, 22.56], [-4.41, 0.04, 24.76], [-6.61, -10.7, 24.8], [-6.62, -9.25, 27.08], [-8.85, -7.63, 27.05], [-4.88, -1.75, 29.48], [-3.07, 1.35, 28.99], [-4.37, -11.84, 7.87], [-10.9, -4.43, 7.06], [-10.9, -3.11, 9.39], [-4.36, -7.72, 9.53], [-4.36, -12.31, 11.69], [-10.9, -4.59, 11.64], [-10.9, -3.08, 13.84], [-4.36, -7.71, 13.84], [-4.36, -12.33, 16.02], [-10.9, -4.62, 16.02], [-10.9, -3.08, 18.2], [-4.36, -7.71, 18.2], [-8.72, 6.17, 20.38], [-10.9, -4.62, 20.38], [-10.9, -3.08, 22.56], [-4.36, -7.71, 22.56], [-4.43, -12.23, 24.68], [-10.88, -4.66, 24.68], [-10.73, -3.07, 26.77], [-4.31, -7.82, 27.06], [-0.33, 0.09, 29.43], [-9.89, -4.09, 29.14], [-7.06, -8.08, 43.42], [-4.88, 3.22, 42.53], [-6.51, -6.53, 40.61], [-8.69, -7.56, 39.66], [-4.88, -7.05, 37.75], [-7.06, -8.08, 36.81], [-5.43, -8.59, 34.91], [-7.6, -9.61, 33.95], [-7.09, -8.07, 31.97], [-4.92, 3.19, 31.14], [-10.33, -7.05, 43.42], [-8.15, 4.25, 42.53], [-9.78, -5.51, 40.61], [-11.96, -6.54, 39.66], [-8.15, -6.02, 37.75], [-10.33, -7.05, 36.81], [-8.69, -7.57, 34.94], [-6.51, 3.75, 34.02], [-10.29, -7.07, 32.11], [-8.05, 4.26, 31.16], [-0.52, 0.14, 43.42], [-2.7, -0.89, 42.53], [-4.33, -10.65, 40.61], [-2.15, 0.66, 39.66], [-11.42, -4.99, 37.75], [-0.52, 0.14, 36.81], [-11.98, -6.52, 34.93], [-1.07, -1.4, 33.96], [-0.58, 0.12, 32.05], [-2.76, -0.88, 31.09], [-3.79, 1.17, 43.42], [-5.97, 0.14, 42.53], [-7.6, -9.62, 40.61], [-5.42, 1.68, 39.66], [-5.97, -10.13, 37.75], [-3.79, 1.17, 36.81], [-2.16, 0.66, 34.92], [-4.34, -0.37, 33.99], [-3.81, 1.14, 32.07], [-6.05, 0.13, 31.2], [-7.06, 2.19, 43.42], [-9.24, 1.17, 42.53], [-6.51, 3.74, 40.61], [-8.69, 2.71, 39.66], [-4.88, 3.23, 37.75], [-7.06, 2.2, 36.81], [-5.42, 1.69, 34.94], [-7.61, 0.65, 34.02], [-7.04, 2.2, 32.16], [-9.17, 1.2, 31.1], [-1.61, -2.94, 43.42], [-3.79, -3.97, 42.53], [-1.06, -1.4, 40.61], [-3.24, -2.43, 39.66], [-8.15, 4.25, 37.75], [-1.61, -2.94, 36.81], [-8.71, 2.72, 34.93], [-2.15, -4.47, 33.92], [-1.58, -2.9, 31.98], [-3.82, -3.93, 31.08], [-4.88, -1.92, 43.42], [-7.06, -2.94, 42.53], [-4.33, -0.37, 40.61], [-6.51, -1.4, 39.66], [-2.7, -0.88, 37.75], [-4.88, -1.91, 36.81], [-3.24, -2.44, 34.92], [-5.43, -3.45, 34.0], [-4.91, -1.9, 32.08], [-7.09, -2.94, 31.18], [-8.15, -0.89, 43.42], [-10.33, -1.92, 42.53], [-7.6, 0.66, 40.61], [-9.78, -0.37, 39.66], [-5.97, 0.14, 37.75], [-8.15, -0.88, 36.81], [-6.52, -1.4, 34.95], [-8.7, -2.43, 34.01], [-8.18, -0.86, 32.12], [-10.26, -1.96, 31.17], [-2.7, -6.03, 43.42], [-4.88, -7.05, 42.53], [-2.15, -4.48, 40.61], [-4.33, -5.51, 39.66], [-9.24, 1.17, 37.75], [-2.7, -6.02, 36.81], [-9.8, -0.36, 34.92], [-3.25, -7.55, 33.93], [-2.7, -6.03, 31.98], [-4.92, -7.01, 31.13], [-5.97, -5.0, 43.42], [-8.15, -6.03, 42.53], [-5.42, -3.45, 40.61], [-7.6, -4.48, 39.66], [-3.79, -3.97, 37.75], [-5.97, -4.99, 36.81], [-4.33, -5.51, 34.92], [-6.52, -6.54, 33.96], [-5.95, -4.98, 32.11], [-8.12, -5.97, 31.1], [-9.24, -3.97, 43.42], [-11.42, -5.0, 42.53], [-8.69, -2.42, 40.61], [-10.87, -3.45, 39.66], [-7.06, -2.94, 37.75], [-9.24, -3.97, 36.81], [-7.6, -4.49, 34.95], [-9.78, -5.52, 34.01], [-9.22, -3.99, 32.13], [-11.45, -5.06, 31.22], [-3.79, -9.11, 43.42], [-5.97, -10.14, 42.53], [-3.24, -7.56, 40.61], [-5.42, -8.59, 39.66], [-10.33, -1.91, 37.75], [-3.79, -9.1, 36.81], [-10.88, -3.44, 34.93], [-4.35, -10.64, 33.96], [-3.76, -9.09, 31.99], [-5.93, -10.12, 31.16]], "largest_force_eV_per_A": 0.074}, "notes_on_the_results": {"warnings": ["The joined cell has rearranged, moving an atom of Al in AlSb by 1.9 Å, and another search could end elsewhere.", "Alone, the slab of NbP has rearranged, moving an atom of Nb by 2.0 Å. Its bare levels are that slab's, and the work is measured against it.", "The new slab is one more start, and not a search of the face's reconstructions, and the second joined cell is one more placing. A lower joined cell would have a higher work, and could have another line-up and dipole. The comparison with measurements had each search's own bare slabs and joined cell, so it doesn't test a work that is found this way."]}, "run_times": ["structure search with the learned potential PET-MAD and D3 (230 atoms): 525 s on 16 vCPUs (AMD EPYC).", "r²SCAN+rVV10 potentials and edges of a bulk crystal in our DFT code (2 atoms): 8 s on 16 vCPUs (AMD EPYC).", "HSE06 band edges of a bulk crystal in our DFT code (2 atoms): 15 s on 16 vCPUs (AMD EPYC).", "r²SCAN+rVV10 relaxation of a slab in our DFT code, 3 runs (110 to 230 atoms): 51 to 830 s each on 16 vCPUs (AMD EPYC).", "r²SCAN+rVV10 single point of a slab in our DFT code (230 atoms): 397 s on 60 vCPUs (Intel Xeon).", "r²SCAN+rVV10 single point of a slab in our DFT code, 2 runs (110 to 120 atoms): 182 to 208 s each on 16 vCPUs (AMD EPYC).", "r²SCAN+rVV10 single point of a slab in our DFT code, 2 runs (230 atoms): 191 to 320 s each on 32 vCPUs (AMD EPYC).", "r²SCAN+rVV10 single point of a slab in our DFT code (110 atoms): 324 s on 8 vCPUs (Intel Xeon).", "r²SCAN+rVV10 single point of a slab in our DFT code, 2 runs (120 atoms): 68 to 172 s each on 16 vCPUs (AMD EPYC, Intel Xeon).", "potentials and band edges of a bulk crystal in our DFT code, in r²SCAN+rVV10 (2 atoms): 3 s on 16 vCPUs (AMD EPYC).", "r²SCAN+rVV10 relaxation of a slab in our DFT code, 2 runs (120 to 230 atoms): 101 to 1,298 s each on 16 vCPUs (AMD EPYC).", "search of a film's placings with the learned potential PET-MAD and D3 (230 atoms): 117 s on 16 vCPUs (AMD EPYC).", "HSE06 band edges of AlSb, at listed points and over the zone, in our DFT code (2 atoms): 10 s on 16 vCPUs (AMD EPYC)."]}